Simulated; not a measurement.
{"film": "amorphous Ga₂O₃", "defect": "one added O", "series": "Added O atoms in amorphous Ga₂O₃, from site to site", "method": "Plane-wave PAW DFT in our DFT code, at the one k-point (¼, ¼, ¼) and at the film's own fixed lattice. r²SCAN found the structures, with the middle of a smooth cutoff at 330 eV in the searches and then at 540 eV. HSE06, DD-PBE0 and HISS are single points at those structures, at 510 eV. DD-PBE0 has 1/ε∞ = 0.307 of exact exchange, by the film's calculated ε∞, and HISS is a double range-separated hybrid. An even number of electrons was relaxed without spin, and then tested for a lower magnetic state in r²SCAN, but in the hybrids only at a peroxide's saddles with a narrow gap. \"HSE06, relaxed\" is no single point, but has each structure converged again in HSE06. At each charge DFT relaxed starting structures about the site. Where a first round of those gave a form of the wanted sort, with an even number of electrons, a learned potential proposed more. The lowest form of that sort was taken, which needn't be the lowest in the cell. Where hops were searched, it then settled, step by step, into any lower minimum that it reaches with its charge kept, either over less than 0.2 eV or, if that minimum is no hop away, by a way no higher than its lowest hop. The film wasn't annealed about it. At −2 the added O is an oxide ion like the rest, and is taken to be the one that is left over when all O are matched to the perfect film's sites by the least movement. At 0 two O are bonded, as a peroxide. The first starts lay within about 3.5 Å of the chosen O, and were followed wherever they relaxed to. The charge −1, which has one hole within 4.2 Å of the added O, was searched from their forms. A single hole counts as trapped if two atoms have at least 0.45 of its spin in r²SCAN, by Hirshfeld's moments. r²SCAN tends to spread a hole, and to distort the film too little about it. It may find none where a hybrid would, and the hybrids' single points may bind one too weakly. That, or a missed form, would make the correlation energy U too low. So a hole was also relaxed in HSE06 directly, with the metals pushed back from one O near the defect, and the spin set there. It began from r²SCAN's lowest minimum, or from the form with no hole, and r²SCAN's starts may include its result. In \"HSE06, relaxed\", levels and comparisons between sites take the lower of the two forms, unless that hole went over 4.2 Å away. Where it's over 0.1 eV the lower, those comparisons leave out the other methods' values that involve this charge, as a film's means always do. They leave out those values in every method where HSE06's hole didn't stay at the defect, and r²SCAN's lies over 0.2 eV above one that spread or went elsewhere. A hop moves the defect by over 1.5 Å, or changes which anions are bonded to each other. It keeps its charge all the way, and in r²SCAN has a barrier back of at least 0.15 eV. Ways on which the charge leaves for a band weren't aimed at, and don't count. An oxide ion often moves by pushing on the next, so any O within 3 Å of it may make that move. But where the spare's own place moves no more than 1.5 Å, it's called a rearrangement, and isn't ranked among the ion's hops. A peroxide's paths were searched without spin, so a lower one on which its two holes part would be missed. A hop's barrier is r²SCAN's highest saddle over the start, with no zero-point energy or correction for images. Where it has several, those within 0.1 eV of that one were tested too, and some lower ones, as where its prefactor is large. So was every saddle at which a peroxide's bond is over 1.6 Å long, or shared with a third O, as the hybrids raise those. Its rate adds the waiting time over any of them that lengthens the wait by a quarter or more in some method. An untested one may still be the slowest. A rate is along that one way, and counts no time in any minimum but the start. A hop's end may fall further. A single hop may be undone, so these aren't the activation energies of diffusion. Climbing-image nudged elastic bands (NEBs) ran towards the likeliest neighbouring minima. A saddle was sought at each hump, and any that converged was relaxed down both sides, until saddles, or NEBs with no hump, joined the two ends, or a few rounds had run. The lowest hops found are given, with each sort of end in turn. Rates are from harmonic transition-state theory with quantum modes and no thermal expansion, times Skodje and Truhlar's tunnelling factor for a parabolic barrier. A prefactor is one saddle's rate divided by exp(−barrier/kT), so it includes the zero-point energy, which the barrier leaves out. Every method's rate has r²SCAN's prefactor, in which any other mode within 15 cm⁻¹ of zero counts as 15. The modes are the whole cell's, at the lower cutoff. Structures and charges are r²SCAN's. A way that was still unjoined after a few rounds of NEBs was dropped, unless those put it under every joined hop, in which case more were run. In, Ga and Zn count as bonded to O, F or N within 2.65, 2.35 and 2.5 Å, and to Cl within 0.35 more. Two anions are bonded within 2.1 Å, or 2.3 with Cl. A metal's count of O leaves out an added O₂. Its bond to O is broken or made if it passes that length by 0.15 Å on both sides.", "film's_making": "The film is modelled by 8 cubic, periodic and stoichiometric cells of 180 atoms, with no surface and no hydrogen of their own. A learned potential cooled each from a melt, at 10 K/ps from 1,900 to 700 K, at no pressure. r²SCAN relaxed the cells to zero pressure, though a cube keeps a shear stress of about 1 GPa, and aged them: it put a vacancy (neutral, and +2) or a proton at each O, or a hydride beside each metal atom, relaxed, undid that and relaxed again, and kept any form that was over 0.04 eV lower with no O–O or metal–metal bond. A wider search can still find lower ones. A sputtered or ALD film isn't made so, and its structure may differ.", "known_errors": "At 14 sites of seven such defects in two compositions, r²SCAN's search was repeated with about twice the starts and paths. Two, of F and Cl in an O's place, found lower starts and hadn't ended. Of the others' 14 lowest barriers, eight stayed within 0.05 eV, and six fell, by 3 to 23%, so a lower hop is often missed. Converged again in cells four times as large, in r²SCAN at the lower cutoff, 13 barriers moved by 0.06 eV (root mean square; 4% of their mean), and one of them by about 20%. Another, which moves 26 atoms, didn't converge there. At the same structures, 94 r²SCAN barriers, none of them O₂'s, differed in VASP by 0.05 eV (root mean square; 4% of their mean), and the oxide ion's by 9%. Against the RPA at the same structures, 131 barriers of F, Cl, N₂ and the oxide ion differed by 8% in r²SCAN, 4% in HSE06, 5% in DD-PBE0 and 14% in HISS (root mean squares, over their mean of 1.3 eV). But 31 of a peroxide were on average 5% under the RPA's in r²SCAN, and 28% over it in HSE06, 33% in DD-PBE0 and 55% in HISS. These defects' prefactors weren't tested, and nor was the harmonic approximation.", "lab_check": "We know of no measured barrier or rate that is surely this defect's, so these values are unchecked.", "cell": {"atoms": "Ga72 O108", "side_Å": 12.82, "film's_density_g/cm³": 5.26}, "site": "cell 4, site 104, an O that was chosen at random, apart from its cell's others", "charges": [{"charge": "−2", "start": {"it_is": "an oxide ion", "its_anions": [{"atom": "O", "its_metals_(and_how_many_O_each_has)": "Ga at 1.79 Å (4 O), Ga at 1.86 Å (6 O)", "Bader_charge_e": -1.3}]}, "search": "22 relaxations at neighbouring places, 16 NEBs and 12 saddles, some of which may be the same", "hops": [{"hop": "the spare oxide ion moves on", "the_spare's_place_moves,_whichever_O_takes_it,_by_Å": 4.12, "saddles_on_the_way": 2, "film's_change": {"furthest_move": "O by 1.75 Å", "move_over_0.5_Å": "5 O and 2 Ga", "bonds_broken": "4 Ga–O", "bonds_made": "3 Ga–O"}, "saddle": {"its_unstable_mode_moves_most": "O", "moving_O's_metals": "Ga at 1.85 Å (5 O), Ga at 1.88 Å (5 O)", "atoms_within_3.5_Å_of_the_moving_O_xyz": "O 0.00 0.00 0.00; Ga 0.94 0.64 -1.45; Ga 0.08 -1.54 1.07; Ga 0.23 1.20 2.05; O -1.35 1.80 1.00; O -1.89 -1.12 1.30; Ga -2.56 0.00 -0.05; O -0.55 0.29 -2.58; O 1.03 -2.46 -0.29; O 0.88 -0.56 2.49; O 0.78 2.48 -0.91; O 1.89 1.68 1.56; O 2.44 -0.53 -1.74; Ga -0.85 3.00 -0.30; Ga 2.74 0.08 1.67", "imaginary_wavenumber_cm⁻¹": 141}, "end": {"it_is": "an oxide ion", "its_anions": [{"atom": "O", "its_metals_(and_how_many_O_each_has)": "Ga at 1.91 Å (5 O), Ga at 1.96 Å (5 O), Ga at 1.96 Å (5 O)", "Bader_charge_e": -1.32}]}, "end_over_the_start_eV": {"r²SCAN": 0.53, "HSE06": 0.54, "DD-PBE0": 0.57, "HISS": 0.6, "HSE06, relaxed": 0.54}, "barrier_eV": {"r²SCAN": 0.97, "HSE06": 1.08, "DD-PBE0": 1.16, "HISS": 1.28, "HSE06, relaxed": 1.08}, "barrier's_range_across_methods": {"eV": 0.31, "percent_of_their_mean": 28}, "zero-point_change_eV": -0.06, "rates": {"100 °C": {"prefactor_THz": 97.0, "log10_of_the_rate_per_second": {"r²SCAN": 0.8, "HSE06": -0.6, "DD-PBE0": -1.7, "HISS": -3.4, "HSE06, relaxed": -0.5}, "range_in_decades": 4.2}, "250 °C": {"prefactor_THz": 74.0, "log10_of_the_rate_per_second": {"r²SCAN": 4.5, "HSE06": 3.5, "DD-PBE0": 2.7, "HISS": 1.5, "HSE06, relaxed": 3.5}, "range_in_decades": 3.0}, "400 °C": {"prefactor_THz": 66.0, "log10_of_the_rate_per_second": {"r²SCAN": 6.5, "HSE06": 5.7, "DD-PBE0": 5.1, "HISS": 4.2, "HSE06, relaxed": 5.8}, "range_in_decades": 2.3}}}, {"hop": "the spare oxide ion moves on", "the_spare's_place_moves,_whichever_O_takes_it,_by_Å": 1.82, "saddles_on_the_way": 2, "film's_change": {"furthest_move": "O by 1.82 Å", "move_over_0.5_Å": "4 O and 4 Ga", "bonds_broken": "5 Ga–O", "bonds_made": "5 Ga–O"}, "saddle": {"its_unstable_mode_moves_most": "Ga", "moving_O's_metals": "Ga at 1.87 Å (6 O), Ga at 1.91 Å (6 O)", "atoms_within_3.5_Å_of_the_moving_O_xyz": "O 0.00 0.00 0.00; Ga -1.62 -0.93 -0.16; Ga 0.89 -1.63 -0.44; Ga -1.23 1.43 1.56; O -0.68 -1.78 -1.76; O 0.42 1.32 2.27; O -0.55 -2.55 0.61; O -2.27 -0.02 1.43; O 1.63 2.27 -0.45; O 2.24 -0.85 -1.58; Ga 2.55 0.92 -1.26; Ga 1.93 1.93 1.37; O -2.93 0.03 -1.17; O 3.01 0.52 0.87; O -0.84 0.69 -3.02; O 1.99 -2.32 1.13", "imaginary_wavenumber_cm⁻¹": 139}, "end": {"it_is": "an oxide ion", "its_anions": [{"atom": "O", "its_metals_(and_how_many_O_each_has)": "Ga at 1.83 Å (4 O), Ga at 1.92 Å (6 O), Ga at 2.02 Å (5 O)", "Bader_charge_e": -1.32}]}, "end_over_the_start_eV": {"r²SCAN": 1.26, "HSE06": 1.24, "DD-PBE0": 1.23, "HISS": 1.3, "HSE06, relaxed": 1.23}, "barrier_eV": {"r²SCAN": 1.54, "HSE06": 1.5, "DD-PBE0": 1.47, "HISS": 1.5, "HSE06, relaxed": 1.5}, "barrier's_range_across_methods": {"eV": 0.07, "percent_of_their_mean": 4}, "zero-point_change_eV": 0.02, "rates": {"100 °C": {"prefactor_THz": 3.9, "log10_of_the_rate_per_second": {"r²SCAN": -8.2, "HSE06": -7.7, "DD-PBE0": -7.3, "HISS": -7.7, "HSE06, relaxed": -7.7}, "range_in_decades": 0.9}, "250 °C": {"prefactor_THz": 4.5, "log10_of_the_rate_per_second": {"r²SCAN": -2.2, "HSE06": -1.8, "DD-PBE0": -1.5, "HISS": -1.8, "HSE06, relaxed": -1.8}, "range_in_decades": 0.6}, "400 °C": {"prefactor_THz": 4.8, "log10_of_the_rate_per_second": {"r²SCAN": 1.2, "HSE06": 1.5, "DD-PBE0": 1.7, "HISS": 1.5, "HSE06, relaxed": 1.5}, "range_in_decades": 0.5}}}], "barriers_of_the_other_hops_that_were_found,_in_r²SCAN_at_the_lower_cutoff_eV": [2.31]}, {"charge": "0", "start": {"it_is": "a peroxide ion", "bonds": ["O–O at 1.527 Å"], "its_anions": [{"atom": "O", "its_metals_(and_how_many_O_each_has)": "Ga at 1.95 Å (5 O), Ga at 2.10 Å (6 O)", "Bader_charge_e": -0.76}, {"atom": "O", "its_metals_(and_how_many_O_each_has)": "Ga at 1.93 Å (5 O), Ga at 2.01 Å (6 O)", "Bader_charge_e": -0.68}]}, "search": "36 relaxations at neighbouring places, 9 NEBs and 16 saddles, some of which may be the same", "hops": [{"hop": "the O–O bond passes to another pair of O", "saddles_on_the_way": 1, "film's_change": {"furthest_move": "O by 1.20 Å", "move_over_0.5_Å": "2 O and 1 Ga", "bonds_broken": "2 Ga–O", "bonds_made": "2 Ga–O"}, "saddle": {"its_unstable_mode_moves_most": "O", "bonds": ["O–O at 2.076 Å"], "its_anions": [{"atom": "O", "its_metals_(and_how_many_O_each_has)": "Ga at 1.96 Å (6 O), Ga at 1.98 Å (5 O), Ga at 2.10 Å (6 O)", "Bader_charge_e": -1.05}, {"atom": "O", "its_metals_(and_how_many_O_each_has)": "Ga at 1.95 Å (6 O), Ga at 2.02 Å (6 O)", "Bader_charge_e": -0.68}], "moving_O's_metals": "Ga at 1.95 Å (6 O), Ga at 2.02 Å (6 O)", "atoms_within_3.5_Å_of_the_moving_O_xyz": "O 0.00 0.00 0.00; Ga -1.75 -0.84 0.13; Ga 0.99 -1.72 -0.37; O -0.54 -1.30 -1.52; O 0.26 1.02 1.83; O -0.58 -2.47 0.69; O -2.22 0.19 1.62; O 1.55 2.25 -0.55; O 2.23 -0.82 -1.55; Ga 1.86 1.93 1.28; Ga 2.51 0.98 -1.41; O -2.95 0.14 -1.03; O 2.99 0.55 0.89; O 1.95 -2.30 1.21; O -0.93 0.83 -3.00; Ga -1.54 1.88 2.20", "imaginary_wavenumber_cm⁻¹": 280}, "end": {"it_is": "a peroxide ion", "bonds": ["O–O at 1.493 Å"], "its_anions": [{"atom": "O", "its_metals_(and_how_many_O_each_has)": "Ga at 1.95 Å (5 O), Ga at 2.08 Å (5 O)", "Bader_charge_e": -0.73}, {"atom": "O", "its_metals_(and_how_many_O_each_has)": "Ga at 1.99 Å (6 O), Ga at 2.21 Å (6 O)", "Bader_charge_e": -0.68}]}, "end_over_the_start_eV": {"r²SCAN": 0.24, "HSE06": 0.3, "DD-PBE0": 0.36, "HISS": 0.44, "HSE06, relaxed": 0.3}, "barrier_eV": {"r²SCAN": 0.99, "HSE06": 1.49, "DD-PBE0": 1.64, "HISS": 1.83, "HSE06, relaxed": 1.49}, "barrier's_range_across_methods": {"eV": 0.85, "percent_of_their_mean": 57}, "zero-point_change_eV": -0.08, "rates": {"100 °C": {"prefactor_THz": 130.0, "log10_of_the_rate_per_second": {"r²SCAN": 0.8, "HSE06": -6.0, "DD-PBE0": -8.1, "HISS": -10.7, "HSE06, relaxed": -6.0}, "range_in_decades": 11.5}, "250 °C": {"prefactor_THz": 92.0, "log10_of_the_rate_per_second": {"r²SCAN": 4.5, "HSE06": -0.4, "DD-PBE0": -1.8, "HISS": -3.7, "HSE06, relaxed": -0.4}, "range_in_decades": 8.2}, "400 °C": {"prefactor_THz": 80.0, "log10_of_the_rate_per_second": {"r²SCAN": 6.5, "HSE06": 2.7, "DD-PBE0": 1.6, "HISS": 0.2, "HSE06, relaxed": 2.7}, "range_in_decades": 6.4}}, "notes": ["At the saddle, in HSE06, DD-PBE0 and HISS, it's at least partly spin-polarised, though the structure was found without spin."]}], "barriers_of_the_other_hops_that_were_found,_in_r²SCAN_at_the_lower_cutoff_eV": [1.47, 1.62, 2.1, 2.3, 2.34], "notes": ["In r²SCAN, HSE06, DD-PBE0, HISS and relaxed HSE06, another charge's lowest form lies under the top of every hop that was found, so it may sooner change its charge in a film that has free electrons. Doing so in place may take more."]}], "note_on_the_runs": "A run of rough relaxations has up to four, with the time of all and the steps of the longest.", "run_times": ["rough r²SCAN relaxations of a search, in our DFT code, 15 runs (181 atoms): 436 to 870 s each on 4 vCPUs (AMD EPYC, Intel Xeon).", "rough r²SCAN bands, with their saddles and descents, in our DFT code, 25 runs (181 atoms): 458 to 4,102 s each on 4 vCPUs (AMD EPYC, Intel Xeon).", "r²SCAN saddle search and single point, in our DFT code, 3 runs (181 atoms): 262 to 515 s each on 8 vCPUs (AMD EPYC, AMD EPYC 9755).", "single points in HSE06, DD-PBE0, HISS, with the search for lower states, in our DFT code, 6 runs (181 atoms): 36 to 209 s each on one H100.", "HSE06 saddle search and single point, in our DFT code, 3 runs (181 atoms): 24 to 31 s each on one H100.", "r²SCAN relaxation and single point, in our DFT code, 3 runs (181 atoms): 219 to 269 s each on 8 vCPUs (AMD EPYC, AMD EPYC 9755).", "HSE06 relaxation and single point, in our DFT code, 3 runs (181 atoms): 19 to 33 s each on one H100.", "the whole cell's rough r²SCAN force constants, by finite differences, in our DFT code, 6 runs (181 atoms): 177 to 215 s each on one H100.", "single points in r²SCAN, HSE06, DD-PBE0, HISS, with the search for lower states, in our DFT code, 2 runs (181 atoms): 37 to 59 s each on one H100."]}